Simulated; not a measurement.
{"material": "Fm-3m MgSe(100) on P4/nmm BiOF(001)", "family": "junctions of semiconductors and insulators", "design": {"substrate": "BiOF", "film": "MgSe", "fit": 1}, "method": "One abrupt interface between two stoichiometric slabs in vacuum, at 0 K, with the film strained to the substrate. Indices are on the axes of each space group's standard setting. Each crystal was relaxed beforehand in r²SCAN+rVV10 in VASP. The learned potential PET-MAD ranked its faces and endings, and with D3 chose the arrangement, and but for magnetic metals and some other magnets set the film's thinning and inner displacements and each slab's far face, which DFT holds as they are. r²SCAN+rVV10 in our DFT code (PAW, 480 eV, dipole correction) relaxed up to 6 Å on each side of the interface, and the same atoms of each slab alone, for up to three pairs of endings. The values are those of the pair with the highest work of separation less the cost of its two cuts, which is the potential's less what the bare slabs gain in DFT. Band edges are those of the unstrained bulk crystals in HSE06, plus any spin–orbit shift, lined up by the atoms' potentials in each slab's middle, and followed to the interface along any field there. The spin–orbit shifts of BiOF are HSE06's own, on that build. They're how far the whole zone's edges move, against the mean potential, when the coupling is turned on. The spin–orbit shifts of MgSe are from r²SCAN in VASP.", "check_against_measurements": {"summary": "The valence offsets were compared with published measurements on 103 pairs, whatever face was measured, and the conduction offsets on 40, many of them derived from measured gaps. They were 0.91 and 0.93 eV off (root mean square). Half of the valence offsets were within 0.38 eV, but 19 missed by over 1 eV, and the worst by 3.9 eV. Sorted afterwards, those with a face that is said to be made neutral by a partly filled plane, or with a warning of a field, did no better than predicting no change, and those with a gap of over 6 eV were about 1.2 eV off. The work and the dipole are unchecked. About a fifth of the library was added after this comparison: most of its magnets, ordered alloys and semimetals, every crystal of over 24 atoms, and those with Pr, Nd or a noble gas.", "properties": {"valence offset": {"bar": "missed, with a mean error in a change of 0.92 eV, against a bar of 0.35 and 1.76 for predicting no change", "least_change_taken_as_resolved": "0.95 eV"}, "conduction offset": {"bar": "missed, with a mean error in a change of 0.70 eV, against a bar of 0.35 and 1.42 for predicting no change", "least_change_taken_as_resolved": "0.95 eV"}}}, "known_limit": "Our DFT code often warns that a k-mesh, which is shifted off Γ, lacks the crystal's symmetry. For 107 bulk crystals with that warning, the HSE06 gaps were within 0.1 eV of VASP's. Its effect on the slabs is untested.", "warnings": ["Nothing tests how far the two crystals would react in time, or whether this interface could be grown. Other faces, endings or oxygen contents can give very different values."], "caution": "Some of these results are doubtful; see the notes after them.", "substrate": {"formula": "BiOF", "space_group": "P4/nmm", "lattice_lengths_A": [3.729, 3.729, 6.179], "face": "(001)", "cells_in_the_ending": 1, "outer_planes_before_relaxing": "F, Bi at 0.8 Å, O₂ at 2.1 Å", "on_the_relaxed_bare_face": "each element's outermost atom lies at a depth of 0.0 Å for F, 0.8 Å for Bi and 2.1 Å for O", "hse06_gap_eV": 4.09, "r2scan_rvv10_gap_without_spin_orbit_coupling_eV": 3.78, "spin_orbit_coupling_included": true, "bare_ionisation_energy_eV": 7.51, "bare_electron_affinity_eV": 3.42}, "film": {"formula": "MgSe", "space_group": "Fm-3m", "lattice_lengths_A": [5.451, 5.451, 5.451], "face": "(100)", "cells_in_the_ending": 1, "outer_planes_before_relaxing": "MgSe, MgSe at 2.7 Å", "on_the_relaxed_bare_face": "each element's outermost atom lies at a depth of 0.0 Å for Se and 0.3 Å for Mg", "note": "The lattice lengths are the unstrained crystal's, and the bare levels the strained film's.", "hse06_gap_eV": 2.54, "r2scan_rvv10_gap_without_spin_orbit_coupling_eV": 2.47, "spin_orbit_coupling_included": true, "bare_ionisation_energy_eV": 5.55, "bare_electron_affinity_eV": 3.01}, "fit": "1 cell of MgSe(100) on 1 of BiOF(001), with [01-1] along [100], in 13.9 Å² and 32 atoms; the film is strained by −3.3% and −3.3% in the plane and +2.1% along its normal", "values": {"valence_offset_eV": 2.99, "conduction_offset_eV": 1.44, "work_of_separation_J_per_m2": 1.11, "shortest_distance_across_A": 2.05, "interface_dipole_eV": 1.03, "alignment": "staggered (type II), with the lower conduction edge in BiOF and the higher valence edge in MgSe"}, "standard_errors": {}, "definitions": {"valence_offset_eV": "The film's valence edge less the substrate's.", "conduction_offset_eV": "The film's conduction edge less the substrate's.", "work_of_separation_J_per_m2": "The energy to part the interface into two relaxed slabs, with the film still strained.", "shortest_distance_across_A": "The shortest distance between an atom of the substrate and one of the film.", "interface_dipole_eV": "How far joining raises the film's levels against the substrate's, from where a common vacuum level puts them."}, "search": ["the learned potential PET-MAD, with D3's dispersion, relaxed 32 placings, and has a work of separation of 1.26 J/m² for this one", "BiOF ends, before relaxing and in one cell of its face, in F, Bi at 0.8 Å, O₂ at 2.1 Å", "MgSe ends, before relaxing and in one cell of its face, in MgSe, MgSe at 2.7 Å"], "other_endings": [], "bonding": "shortest distance across 2.05 Å (Mg–F, the film's atom first); contacts within 1.17 times their covalent radii and 0.7 Å of both atoms' shortest: Mg–F 7.2 per nm² at 2.05 Å, Se–Bi 7.2 per nm² at 3.13 Å", "structure": {"cell_A": [[3.729, 0.0, 0.0], [0.0, 3.729, 0.0], [0.0, 0.0, 50.4]], "symbols": "F Bi O O Bi F F Bi O O Bi F F Bi O O Bi F Mg Se Mg Se Mg Se Mg Se Mg Se Mg Se Mg Se", "substrate_atoms": 18, "positions_from_the_learned_potential_A": [[2.0, 0.17, 7.37], [3.63, 1.75, 8.2], [3.71, 3.71, 9.5], [1.84, 1.85, 9.51], [1.82, 3.67, 10.79], [0.05, 1.94, 11.67], [1.86, 0.0, 13.55], [0.0, 1.86, 14.4], [0.0, 0.0, 15.69], [1.86, 1.86, 15.69], [1.86, 0.0, 16.99], [0.0, 1.86, 17.84], [1.94, 0.04, 19.78], [3.69, 1.85, 20.58], [0.0, 0.0, 21.89], [1.86, 1.87, 21.89], [1.86, 0.01, 23.17], [0.02, 1.87, 24.14], [3.72, 1.87, 42.78], [1.86, 0.0, 43.03], [1.88, 0.01, 40.25], [0.01, 1.87, 40.12], [0.01, 1.87, 37.38], [1.88, 0.01, 37.38], [1.88, 0.01, 34.6], [0.01, 1.87, 34.6], [0.01, 1.87, 31.81], [1.88, 0.01, 31.81], [1.87, 0.01, 29.04], [0.01, 1.87, 29.05], [0.01, 1.87, 26.17], [1.87, 0.0, 26.32]], "relaxed_positions_A": [[2.0, 0.17, 7.37], [3.63, 1.75, 8.2], [3.71, 3.71, 9.5], [1.84, 1.85, 9.51], [1.82, 3.67, 10.79], [0.05, 1.94, 11.67], [1.86, 0.0, 13.55], [0.0, 1.86, 14.4], [0.0, 0.0, 15.69], [1.86, 1.86, 15.69], [1.86, 0.0, 16.99], [0.0, 1.86, 17.84], [1.87, -0.0, 19.73], [3.73, 1.87, 20.58], [0.0, 0.0, 21.87], [1.87, 1.87, 21.87], [1.87, 0.0, 23.16], [0.01, 1.87, 24.14], [3.72, 1.87, 42.79], [1.86, 0.0, 43.04], [1.88, 0.0, 40.26], [0.01, 1.87, 40.13], [0.01, 1.87, 37.39], [1.87, 0.01, 37.39], [1.87, 0.01, 34.61], [0.01, 1.87, 34.61], [0.01, 1.87, 31.83], [1.87, 0.01, 31.83], [1.87, 0.0, 29.06], [0.01, 1.87, 29.03], [0.01, 1.87, 26.19], [1.87, 0.0, 26.3]], "largest_force_eV_per_A": 0.061}, "notes_on_the_results": {"warnings": ["The comparison with measurements had no search of the whole zone, and took every spin–orbit shift from r²SCAN, so it doesn't test how the edges of BiOF are found here."]}, "run_times": ["structure search with the learned potential PET-MAD and D3 (32 atoms): 136 s on 16 vCPUs (AMD EPYC).", "r²SCAN+rVV10 potentials and edges of a bulk crystal in our DFT code, 2 runs (2 to 6 atoms): 4 to 5 s each on 16 vCPUs (AMD EPYC).", "HSE06 band edges of a bulk crystal in our DFT code, 2 runs (2 to 6 atoms): 6 s each on 16 vCPUs (AMD EPYC).", "r²SCAN+rVV10 relaxation of a slab in our DFT code, 3 runs (14 to 32 atoms): 14 to 82 s each on 16 vCPUs (AMD EPYC, Intel Xeon).", "r²SCAN+rVV10 single point of a slab in our DFT code, 3 runs (14 to 32 atoms): 10 to 46 s each on 16 vCPUs (AMD EPYC, Intel Xeon).", "HSE06 band edges of BiOF, at listed points and over the zone, in our DFT code (6 atoms): 12 s on 16 vCPUs (AMD EPYC).", "HSE06 band edges of BiOF over the zone, without and with spin–orbit coupling, each started from r²SCAN, in our DFT code (6 atoms): 38 s on 16 vCPUs (Intel Xeon).", "HSE06 band edges of MgSe, at listed points and over the zone, in our DFT code (2 atoms): 5 s on 16 vCPUs (AMD EPYC)."]}